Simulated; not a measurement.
{"material": "Fd-3m La₂Hf₂O₇(110) on F-43m AlSb(110)", "family": "junctions of semiconductors and insulators", "design": {"substrate": "AlSb", "film": "La2Hf2O7", "fit": 1}, "method": "One abrupt interface between two stoichiometric slabs in vacuum, at 0 K, with the film strained to the substrate. Indices are on the axes of each space group's standard setting. Each crystal was relaxed beforehand in r²SCAN+rVV10 in VASP. The learned potential PET-MAD ranked its faces and endings, and with D3 chose the arrangement, and but for magnetic metals and some other magnets set the film's thinning and inner displacements and each slab's far face, which DFT holds as they are. r²SCAN+rVV10 in our DFT code (PAW, 480 eV, dipole correction) relaxed up to 6 Å on each side of the interface, and the same atoms of each slab alone, for up to three pairs of endings. The values are those of the pair with the highest work of separation less the cost of its two cuts, which is the potential's less what the bare slabs gain in DFT. Band edges are those of the unstrained bulk crystals in HSE06, plus any spin–orbit shift from r²SCAN in VASP, lined up by the atoms' potentials in each slab's middle, and followed to the interface along any field there.", "check_against_measurements": {"summary": "The valence offsets were compared with published measurements on 103 pairs, whatever face was measured, and the conduction offsets on 40, many of them derived from measured gaps. They were 0.91 and 0.93 eV off (root mean square). Half of the valence offsets were within 0.38 eV, but 19 missed by over 1 eV, and the worst by 3.9 eV. Sorted afterwards, those with a face that is said to be made neutral by a partly filled plane, or with a warning of a field, did no better than predicting no change, and those with a gap of over 6 eV were about 1.2 eV off. The work and the dipole are unchecked. About a fifth of the library was added after this comparison: most of its magnets, ordered alloys and semimetals, every crystal of over 24 atoms, and those with Pr, Nd or a noble gas.", "properties": {"valence offset": {"bar": "missed, with a mean error in a change of 0.92 eV, against a bar of 0.35 and 1.76 for predicting no change", "least_change_taken_as_resolved": "0.95 eV"}, "conduction offset": {"bar": "missed, with a mean error in a change of 0.70 eV, against a bar of 0.35 and 1.42 for predicting no change", "least_change_taken_as_resolved": "0.95 eV"}}}, "known_limit": "Our DFT code often warns that a k-mesh, which is shifted off Γ, lacks the crystal's symmetry. For 107 bulk crystals with that warning, the HSE06 gaps were within 0.1 eV of VASP's. Its effect on the slabs is untested.", "warnings": ["Nothing tests how far the two crystals would react in time, or whether this interface could be grown. Other faces, endings or oxygen contents can give very different values."], "caution": "Some of these results are doubtful; see the notes after them.", "substrate": {"formula": "AlSb", "space_group": "F-43m", "lattice_lengths_A": [6.165, 6.165, 6.165], "face": "(110)", "cells_in_the_ending": 1, "outer_planes_before_relaxing": "AlSb, AlSb at 2.2 Å", "on_the_relaxed_bare_face": "each element's outermost atom lies at a depth of 0.0 Å for Sb and 0.8 Å for Al", "hse06_gap_eV": 1.55, "r2scan_rvv10_gap_without_spin_orbit_coupling_eV": 1.45, "spin_orbit_coupling_included": true, "bare_ionisation_energy_eV": 5.07, "bare_electron_affinity_eV": 3.51}, "film": {"formula": "La2Hf2O7", "space_group": "Fd-3m", "lattice_lengths_A": [10.736, 10.736, 10.736], "face": "(110)", "cells_in_the_ending": 1, "outer_planes_before_relaxing": "O₂, LaHf at 0.3 Å, O₂ at 0.7 Å, La₂Hf₂O₆ at 2.2 Å (the cut goes through a plane of O₄, and leaves it partly filled, with O₂)", "on_the_relaxed_bare_face": "each element's outermost atom lies at a depth of 0.0 Å for O, 0.2 Å for La and 0.3 Å for Hf", "note": "The lattice lengths are the unstrained crystal's, and the bare levels the strained film's.", "hse06_gap_eV": 5.9, "r2scan_rvv10_gap_without_spin_orbit_coupling_eV": 4.76, "spin_orbit_coupling_included": true, "bare_ionisation_energy_eV": 6.66, "bare_electron_affinity_eV": 0.76}, "fit": "1 cell of La₂Hf₂O₇(110) on 3 of AlSb(110), with [1-10] along [1-1-2], in 80.6 Å² and 176 atoms; the film is strained by −0.5% and −0.5% in the plane and +0.5% along its normal", "values": {"valence_offset_eV": -2.97, "conduction_offset_eV": 1.38, "work_of_separation_J_per_m2": 0.81, "shortest_distance_across_A": 1.76, "interface_dipole_eV": -1.38, "alignment": "straddling (type I), with the lower conduction edge in AlSb and the higher valence edge in AlSb"}, "standard_errors": {}, "definitions": {"valence_offset_eV": "The film's valence edge less the substrate's.", "conduction_offset_eV": "The film's conduction edge less the substrate's.", "work_of_separation_J_per_m2": "The energy to part the interface into two relaxed slabs, with the film still strained.", "shortest_distance_across_A": "The shortest distance between an atom of the substrate and one of the film.", "interface_dipole_eV": "How far joining raises the film's levels against the substrate's, from where a common vacuum level puts them."}, "search": ["the learned potential PET-MAD, with D3's dispersion, relaxed 32 placings, and has a work of separation of 0.80 J/m² for this one", "AlSb ends, before relaxing and in one cell of its face, in AlSb, AlSb at 2.2 Å", "La₂Hf₂O₇ ends, before relaxing and in one cell of its face, in O₂, LaHf at 0.3 Å, O₂ at 0.7 Å, La₂Hf₂O₆ at 2.2 Å (the cut goes through a plane of O₄, and leaves it partly filled, with O₂)"], "other_endings": [], "bonding": "shortest distance across 1.76 Å (O–Al, the film's atom first); contacts within 1.17 times their covalent radii and 0.7 Å of both atoms' shortest: O–Al 2.5 per nm² at 1.76–1.81 Å, Hf–Sb 1.2 per nm² at 3.06 Å, La–Sb 3.7 per nm² at 3.40–3.64 Å", "structure": {"cell_A": [[4.359, 6.165, 0.0], [-8.719, 6.165, 0.0], [0.0, 0.0, 57.6]], "symbols": "Al Sb Al Sb Al Sb Al Sb Al Sb Al Sb Al Sb Al Sb Al Sb Al Sb Al Sb Al Sb Al Sb Al Sb Al Sb Al Sb Al Sb Al Sb Al Sb Al Sb Al Sb Al Sb Al Sb Al Sb Al Sb Al Sb Al Sb Al Sb Al Sb Al Sb Al Sb Al Sb Al Sb O O La Hf O O La La Hf Hf O O O O O O O O O O La La Hf Hf O O O O La La Hf Hf O O O O O O O O O O La La Hf Hf O O O O La La Hf Hf O O O O O O O O O O La La Hf Hf O O O O La La Hf Hf O O O O O O O O O O La La Hf Hf O O O O La La Hf Hf O O O O O O O O La Hf O O", "substrate_atoms": 66, "positions_from_the_learned_potential_A": [[-4.37, 6.65, 8.05], [-2.18, 7.9, 7.24], [-2.18, 9.22, 9.56], [-4.36, 10.77, 9.7], [-4.36, 6.19, 11.86], [-2.18, 7.74, 11.82], [-2.18, 9.25, 14.02], [-4.36, 10.79, 14.02], [-4.36, 6.17, 16.2], [-2.18, 7.71, 16.2], [-2.18, 9.25, 18.38], [-4.36, 10.79, 18.38], [-4.36, 6.17, 20.56], [-2.18, 7.71, 20.56], [-2.18, 9.25, 22.74], [-4.36, 10.79, 22.74], [-4.4, 6.2, 24.88], [-2.17, 7.68, 24.95], [-2.22, 9.15, 27.2], [-4.35, 10.71, 27.03], [-4.23, 6.51, 28.6], [-2.36, 8.0, 29.62], [-0.01, 0.49, 8.05], [-6.54, 7.9, 7.24], [-6.54, 9.22, 9.56], [0.0, 4.61, 9.7], [-0.0, 0.02, 11.86], [-6.54, 7.74, 11.82], [-6.54, 9.25, 14.02], [0.0, 4.62, 14.02], [0.0, 0.0, 16.2], [-6.54, 7.71, 16.2], [-6.54, 9.25, 18.38], [0.0, 4.62, 18.38], [-8.72, 6.17, 20.56], [-6.54, 7.71, 20.56], [2.18, 3.08, 22.74], [0.0, 4.62, 22.74], [-8.68, 6.15, 24.91], [-6.56, 7.77, 24.95], [2.15, 3.1, 27.19], [-0.01, 4.72, 27.3], [-8.62, 6.23, 29.05], [-6.43, 7.65, 29.3], [-0.01, 6.65, 8.05], [-2.18, 1.73, 7.24], [-2.18, 3.06, 9.56], [-4.36, 4.61, 9.7], [-0.0, 6.19, 11.86], [-2.18, 1.57, 11.82], [-2.18, 3.08, 14.02], [-4.36, 4.62, 14.02], [0.0, 6.17, 16.2], [-2.18, 1.54, 16.2], [-2.18, 3.08, 18.38], [-4.36, 4.62, 18.38], [0.0, 6.17, 20.56], [-2.18, 1.54, 20.56], [-2.18, 3.08, 22.74], [-4.36, 4.62, 22.74], [0.0, 6.13, 24.99], [2.2, 7.65, 24.81], [-2.11, 3.14, 26.85], [-4.37, 4.51, 26.95], [-0.13, 6.59, 29.44], [-2.15, 1.59, 28.88], [2.38, 4.03, 50.36], [-0.03, 0.61, 50.36], [-0.02, 3.18, 50.16], [2.44, 6.05, 50.01], [-2.31, 1.96, 49.79], [0.36, 5.73, 49.79], [-7.47, 6.16, 48.39], [-5.33, 9.2, 48.38], [-3.1, 2.92, 48.2], [-0.81, 6.16, 48.19], [1.0, 2.45, 48.33], [-3.25, 10.08, 48.25], [-0.54, 8.16, 48.28], [-1.62, 4.3, 48.57], [3.0, 5.66, 48.2], [-5.16, 6.8, 48.27], [-2.21, 2.03, 46.69], [-4.05, 4.13, 46.8], [-2.27, 6.65, 46.8], [0.33, 5.61, 46.69], [-2.07, 9.25, 46.51], [0.24, 2.98, 46.27], [2.35, 6.11, 46.3], [-4.29, 6.19, 46.49], [2.47, 4.11, 46.0], [-4.43, 8.19, 46.0], [-6.22, 5.65, 45.99], [-0.08, 0.51, 46.0], [-0.97, 6.15, 44.46], [-3.15, 3.07, 44.46], [-5.33, 9.23, 44.46], [-7.51, 6.15, 44.46], [-0.97, 8.46, 44.46], [-0.96, 3.83, 44.46], [-7.12, 8.19, 44.46], [-3.53, 10.27, 44.47], [-3.54, 5.66, 44.46], [1.6, 6.64, 44.46], [-4.43, 8.19, 42.9], [2.5, 4.11, 42.9], [-0.07, 0.48, 42.9], [-6.23, 5.65, 42.9], [0.12, 3.07, 42.56], [-2.06, 9.23, 42.56], [-4.24, 6.15, 42.56], [2.3, 6.15, 42.56], [-4.04, 4.11, 42.22], [-2.25, 2.02, 42.22], [0.31, 5.65, 42.21], [-2.25, 6.64, 42.22], [-7.51, 6.15, 40.65], [-5.33, 9.23, 40.65], [-3.15, 3.07, 40.65], [-0.97, 6.15, 40.65], [1.2, 2.3, 40.65], [-3.14, 10.0, 40.65], [-0.58, 8.19, 40.65], [-1.35, 4.11, 40.65], [3.0, 5.66, 40.65], [-4.94, 6.64, 40.65], [-2.25, 2.02, 39.08], [-4.04, 4.11, 39.08], [-2.25, 6.64, 39.08], [0.31, 5.65, 39.08], [-2.06, 9.23, 38.74], [0.12, 3.07, 38.74], [2.3, 6.15, 38.74], [-4.24, 6.15, 38.74], [2.5, 4.11, 38.4], [-4.43, 8.19, 38.4], [-6.22, 5.65, 38.4], [-0.07, 0.48, 38.4], [-1.02, 6.17, 36.9], [-3.17, 3.14, 36.85], [-5.3, 9.22, 36.85], [-7.49, 6.11, 36.85], [-0.99, 8.48, 36.81], [-0.92, 3.86, 36.81], [-7.1, 8.16, 36.84], [-3.52, 10.26, 36.86], [-3.53, 5.71, 36.81], [1.54, 6.64, 36.82], [-4.45, 8.18, 35.29], [2.39, 4.2, 35.49], [-0.06, 0.49, 35.29], [-6.25, 5.63, 35.27], [0.34, 2.97, 35.01], [-2.13, 9.25, 34.81], [-4.32, 6.2, 34.8], [2.35, 6.14, 34.99], [-4.04, 4.14, 34.61], [-2.18, 2.14, 34.76], [0.37, 5.65, 34.32], [-2.29, 6.69, 34.43], [-7.48, 6.06, 32.98], [-5.26, 9.02, 32.46], [-3.06, 2.99, 33.22], [-0.93, 6.28, 33.02], [1.03, 2.31, 32.9], [-3.27, 9.97, 33.03], [-0.47, 8.24, 32.95], [-1.77, 4.45, 32.55], [3.05, 5.49, 33.15], [-5.14, 6.69, 33.0], [-1.95, 1.79, 32.05], [0.14, 5.96, 31.13], [-0.14, 3.27, 31.1], [2.37, 6.01, 31.38], [2.0, 4.08, 31.05], [-4.43, 12.01, 30.77]], "relaxed_positions_A": [[-4.37, 6.65, 8.05], [-2.18, 7.9, 7.24], [-2.18, 9.22, 9.56], [-4.36, 10.77, 9.7], [-4.36, 6.19, 11.86], [-2.18, 7.74, 11.82], [-2.18, 9.25, 14.02], [-4.36, 10.79, 14.02], [-4.36, 6.17, 16.2], [-2.18, 7.71, 16.2], [-2.18, 9.25, 18.38], [-4.36, 10.79, 18.38], [-4.36, 6.17, 20.56], [-2.18, 7.71, 20.56], [-2.18, 9.25, 22.74], [-4.36, 10.79, 22.74], [-4.4, 6.2, 24.88], [-2.17, 7.68, 24.94], [-2.22, 9.17, 27.17], [-4.35, 10.73, 27.04], [-4.2, 6.48, 28.65], [-2.33, 8.02, 29.62], [-0.01, 0.49, 8.05], [-6.54, 7.9, 7.24], [-6.54, 9.22, 9.56], [0.0, 4.61, 9.7], [-0.0, 0.02, 11.86], [-6.54, 7.74, 11.82], [-6.54, 9.25, 14.02], [0.0, 4.62, 14.02], [0.0, 0.0, 16.2], [-6.54, 7.71, 16.2], [-6.54, 9.25, 18.38], [0.0, 4.62, 18.38], [-8.72, 6.17, 20.56], [-6.54, 7.71, 20.56], [2.18, 3.08, 22.74], [0.0, 4.62, 22.74], [-8.69, 6.15, 24.91], [-6.57, 7.76, 24.95], [2.15, 3.1, 27.18], [-0.0, 4.74, 27.31], [-8.61, 6.24, 29.06], [-6.41, 7.65, 29.29], [-0.01, 6.65, 8.05], [-2.18, 1.73, 7.24], [-2.18, 3.06, 9.56], [-4.36, 4.61, 9.7], [-0.0, 6.19, 11.86], [-2.18, 1.57, 11.82], [-2.18, 3.08, 14.02], [-4.36, 4.62, 14.02], [0.0, 6.17, 16.2], [-2.18, 1.54, 16.2], [-2.18, 3.08, 18.38], [-4.36, 4.62, 18.38], [0.0, 6.17, 20.56], [-2.18, 1.54, 20.56], [-2.18, 3.08, 22.74], [-4.36, 4.62, 22.74], [0.01, 6.13, 24.98], [2.2, 7.65, 24.81], [-2.09, 3.15, 26.83], [-4.35, 4.51, 26.97], [-0.11, 6.58, 29.45], [-2.14, 1.63, 28.9], [2.38, 4.02, 50.37], [-0.03, 0.61, 50.38], [-0.02, 3.18, 50.17], [2.44, 6.05, 50.03], [-2.31, 1.95, 49.81], [0.36, 5.73, 49.81], [-7.47, 6.16, 48.41], [-5.33, 9.19, 48.4], [-3.1, 2.91, 48.21], [-0.81, 6.15, 48.21], [0.99, 2.44, 48.34], [-3.25, 10.07, 48.27], [-0.54, 8.16, 48.3], [-1.62, 4.29, 48.58], [3.0, 5.66, 48.21], [-5.16, 6.8, 48.28], [-2.21, 2.02, 46.71], [-4.05, 4.12, 46.81], [-2.27, 6.65, 46.82], [0.33, 5.61, 46.71], [-2.08, 9.24, 46.52], [0.24, 2.97, 46.29], [2.35, 6.11, 46.31], [-4.29, 6.18, 46.5], [2.47, 4.1, 46.02], [-4.44, 8.18, 46.01], [-6.22, 5.65, 46.01], [-0.08, 0.5, 46.02], [-0.97, 6.14, 44.48], [-3.15, 3.06, 44.48], [-5.33, 9.23, 44.48], [-7.51, 6.14, 44.48], [-0.98, 8.46, 44.48], [-0.96, 3.83, 44.48], [-7.13, 8.19, 44.48], [-3.53, 10.27, 44.48], [-3.54, 5.65, 44.48], [1.6, 6.64, 44.48], [-4.43, 8.18, 42.91], [2.5, 4.11, 42.91], [-0.07, 0.47, 42.91], [-6.23, 5.65, 42.91], [0.12, 3.06, 42.57], [-2.06, 9.23, 42.57], [-4.24, 6.14, 42.57], [2.3, 6.15, 42.57], [-4.05, 4.1, 42.23], [-2.25, 2.02, 42.23], [0.31, 5.65, 42.23], [-2.25, 6.64, 42.23], [-7.51, 6.14, 40.66], [-5.33, 9.23, 40.66], [-3.15, 3.06, 40.66], [-0.97, 6.14, 40.66], [1.2, 2.3, 40.66], [-3.14, 9.99, 40.66], [-0.59, 8.19, 40.66], [-1.35, 4.1, 40.67], [3.0, 5.65, 40.66], [-4.94, 6.64, 40.66], [-2.25, 2.02, 39.1], [-4.04, 4.11, 39.1], [-2.25, 6.64, 39.1], [0.31, 5.65, 39.1], [-2.06, 9.23, 38.76], [0.12, 3.06, 38.76], [2.3, 6.14, 38.76], [-4.24, 6.15, 38.76], [2.49, 4.1, 38.42], [-4.43, 8.19, 38.42], [-6.23, 5.65, 38.41], [-0.07, 0.47, 38.42], [-1.02, 6.17, 36.9], [-3.17, 3.14, 36.85], [-5.3, 9.21, 36.86], [-7.49, 6.11, 36.86], [-1.0, 8.47, 36.82], [-0.92, 3.85, 36.82], [-7.1, 8.15, 36.85], [-3.53, 10.26, 36.87], [-3.54, 5.7, 36.82], [1.54, 6.64, 36.84], [-4.46, 8.17, 35.3], [2.4, 4.2, 35.5], [-0.06, 0.48, 35.29], [-6.25, 5.62, 35.28], [0.34, 2.97, 35.02], [-2.13, 9.24, 34.82], [-4.33, 6.2, 34.81], [2.34, 6.14, 35.0], [-4.04, 4.13, 34.62], [-2.18, 2.13, 34.77], [0.35, 5.65, 34.36], [-2.29, 6.69, 34.45], [-7.5, 6.06, 32.99], [-5.27, 9.01, 32.47], [-3.06, 2.98, 33.22], [-0.94, 6.27, 33.05], [1.03, 2.32, 32.92], [-3.29, 9.97, 33.05], [-0.47, 8.22, 32.97], [-1.77, 4.45, 32.57], [3.02, 5.49, 33.15], [-5.14, 6.68, 33.0], [-1.95, 1.78, 32.06], [0.14, 5.96, 31.13], [-0.16, 3.28, 31.1], [2.36, 6.0, 31.37], [2.0, 4.08, 31.03], [-4.43, 12.02, 30.78]], "largest_force_eV_per_A": 0.052}, "notes_on_the_results": {"warnings": ["La₂Hf₂O₇'s bare levels, and so the dipole, are those of its partly filled plane, and may be far from a real surface's. So may the line-up, where the crystals hardly bond."]}, "run_times": ["structure search with the learned potential PET-MAD and D3 (176 atoms): 427 s on 16 vCPUs (AMD EPYC).", "r²SCAN+rVV10 potentials and edges of a bulk crystal in our DFT code, 2 runs (2 to 22 atoms): 8 to 9 s each on 16 vCPUs (AMD EPYC).", "HSE06 band edges of a bulk crystal in our DFT code (2 atoms): 15 s on 16 vCPUs (AMD EPYC).", "HSE06 band edges of a bulk crystal in our DFT code (22 atoms): 20 s on 60 vCPUs (AMD EPYC).", "r²SCAN+rVV10 relaxation of a slab in our DFT code, 3 runs (66 to 176 atoms): 24 to 298 s each on 16 vCPUs (AMD EPYC, Intel Xeon).", "r²SCAN+rVV10 single point of a slab in our DFT code, 3 runs (66 to 176 atoms): 36 to 243 s each on 16 vCPUs (AMD EPYC, Intel Xeon)."]}